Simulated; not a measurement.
{"formula": "CaNiAu", "space_group": "Imma", "property": "Bader charges", "method": {"name": "r²SCAN, with Bader's analysis of the density", "program": "our DFT code", "known_error": "In our tests on over 100 crystals, our DFT code's and VASP's mean charges of an element differed by 0.01 e in the median, and by about 0.3 e at most, in perchlorates, where our DFT code's match a calculation with all the electrons."}, "notes": ["A Bader charge is not an oxidation state: in a salt it's usually smaller, and in an alloy it also counts how the atoms share the space.", "Our own script averages the atoms' charges, and gives any maximum of the density on a bond between two like atoms of a non-metal or metalloid to those atoms.", "Electrons between the atoms, as in an electride, count as an atom's unless the density has a maximum there.", "The values leave out spin–orbit coupling."], "values": {"mean_charges_e": {"Ca": 1.34, "Ni": -0.32, "Au": -1.02}, "mean_basin_volumes_Å3": {"Ca": 13.2, "Ni": 16.3, "Au": 24.3}}, "structure": {"cell": {"a": 5.628, "b": 5.225, "c": 7.32}, "sites": [["Ca", "4e", 0, 0.25, 0.6346], ["Ni", "4a", 0, 0, 0], ["Au", "4c", 0.25, 0.25, 0.25]], "relaxed_in": "r²SCAN", "starting_structure": "a guess, made by putting other elements into a known structure and scaling its cell"}, "ground_state": {"method": "r²SCAN", "program": "our DFT code", "energy_above_hull_meV_per_atom": 132, "magnetic_order": "none"}, "run_times": {"this_property": ["Our DFT code, r²SCAN single point with Bader charges (6 atoms, 10×10×10 k-mesh): 18 s on 4 vCPUs (AMD EPYC)."]}}